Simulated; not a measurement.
{"material": "I-42d CuAlSe₂(110) on R3c BiAlO₃(11-20)", "family": "junctions of semiconductors and insulators", "design": {"substrate": "BiAlO3", "film": "CuAlSe2", "fit": 1}, "method": "One abrupt interface between two stoichiometric slabs in vacuum, at 0 K, with the film strained to the substrate. Indices are on the axes of each space group's standard setting. Each crystal was relaxed beforehand in r²SCAN+rVV10 in VASP. The learned potential PET-MAD ranked its faces and endings, and with D3 chose the arrangement, and but for magnetic metals and some other magnets set the film's thinning and inner displacements and each slab's far face, which DFT holds as they are. r²SCAN+rVV10 in our DFT code (PAW, 480 eV, dipole correction) relaxed up to 6 Å on each side of the interface, and the same atoms of each slab alone, for up to three pairs of endings. The values are those of the pair with the highest work of separation less the cost of its two cuts, which is the potential's less what the bare slabs gain in DFT. That pair's bare substrate is then looked up in a table, made once beforehand, of the slabs that this library's calculations relaxed for the same cut of that face. The lowest in the same cell and on the same k-mesh is taken, unless one on another mesh, or in a smaller cell that tiles this one, is clearly lower. Any with more paired anions is passed over. The table's slab is run as it stands, in this cell and on this k-mesh, and here it's 0.19 J/m² lower than the search's own. So the work of separation, the substrate's bare levels and the dipole are that slab's. The bare film is the search's own, and may not be its lowest. The field that carries the joined cell's band edges to the interface is still fitted with the search's own slab. Band edges are those of the unstrained bulk crystals in HSE06, plus any spin–orbit shift, lined up by the atoms' potentials in each slab's middle, and followed to the interface along any field there. The spin–orbit shifts of BiAlO₃ are HSE06's own, on that build. They're how far the whole zone's edges move, against the mean potential, when the coupling is turned on. The spin–orbit shifts of CuAlSe₂ are from r²SCAN in VASP.", "check_against_measurements": {"summary": "The valence offsets were compared with published measurements on 103 pairs, whatever face was measured, and the conduction offsets on 40, many of them derived from measured gaps. They were 0.91 and 0.93 eV off (root mean square). Half of the valence offsets were within 0.38 eV, but 19 missed by over 1 eV, and the worst by 3.9 eV. Sorted afterwards, those with a face that is said to be made neutral by a partly filled plane, or with a warning of a field, did no better than predicting no change, and those with a gap of over 6 eV were about 1.2 eV off. The work and the dipole are unchecked. About a fifth of the library was added after this comparison: most of its magnets, ordered alloys and semimetals, every crystal of over 24 atoms, and those with Pr, Nd or a noble gas.", "properties": {"valence offset": {"bar": "missed, with a mean error in a change of 0.92 eV, against a bar of 0.35 and 1.76 for predicting no change", "least_change_taken_as_resolved": "0.95 eV"}, "conduction offset": {"bar": "missed, with a mean error in a change of 0.70 eV, against a bar of 0.35 and 1.42 for predicting no change", "least_change_taken_as_resolved": "0.95 eV"}}}, "known_limit": "Our DFT code often warns that a k-mesh, which is shifted off Γ, lacks the crystal's symmetry. For 107 bulk crystals with that warning, the HSE06 gaps were within 0.1 eV of VASP's. Its effect on the slabs is untested.", "warnings": ["Nothing tests how far the two crystals would react in time, or whether this interface could be grown. Other faces, endings or oxygen contents can give very different values."], "caution": "Some of these results are doubtful; see the notes after them.", "substrate": {"formula": "BiAlO3", "space_group": "R3c", "lattice_lengths_A": [5.351, 5.351, 13.242], "face": "(11-20)", "cells_in_the_ending": 1, "outer_planes_before_relaxing": "O₂, Bi₂Al₂O at 1.4 Å, O at 1.7 Å, O₄ at 2.8 Å (the cut goes through a plane of O₄, and leaves it partly filled, with O₂)", "on_the_relaxed_bare_face": "each element's outermost atom lies at a depth of 0.0 Å for Bi, 0.6 Å for O and 2.0 Å for Al", "hse06_gap_eV": 3.56, "r2scan_rvv10_gap_without_spin_orbit_coupling_eV": 3.33, "spin_orbit_coupling_included": true, "bare_ionisation_energy_eV": 6.52, "bare_electron_affinity_eV": 2.97}, "film": {"formula": "CuAlSe2", "space_group": "I-42d", "lattice_lengths_A": [5.575, 5.575, 11.013], "face": "(110)", "cells_in_the_ending": 1, "outer_planes_before_relaxing": "CuAlSe₂, CuAlSe₂ at 2.0 Å", "on_the_relaxed_bare_face": "each element's outermost atom lies at a depth of 0.0 Å for Se, 1.1 Å for Al and 1.1 Å for Cu", "note": "The lattice lengths are the unstrained crystal's, and the bare levels the strained film's.", "hse06_gap_eV": 2.31, "r2scan_rvv10_gap_without_spin_orbit_coupling_eV": 1.52, "spin_orbit_coupling_included": true, "bare_ionisation_energy_eV": 5.92, "bare_electron_affinity_eV": 3.61}, "fit": "2 cells of CuAlSe₂(110) on 2 of BiAlO₃(11-20), with [1-10] along [2-201], in 81.8 Å² and 236 atoms; the film is strained by −2.0% and −3.8% in the plane and +2.4% along its normal", "values": {"valence_offset_eV": 2.54, "conduction_offset_eV": 1.29, "work_of_separation_J_per_m2": null, "shortest_distance_across_A": 1.8, "interface_dipole_eV": 1.93, "alignment": "staggered (type II), with the lower conduction edge in BiAlO₃ and the higher valence edge in CuAlSe₂"}, "standard_errors": {}, "definitions": {"valence_offset_eV": "The film's valence edge less the substrate's.", "conduction_offset_eV": "The film's conduction edge less the substrate's.", "work_of_separation_J_per_m2": "The energy to part the interface into two relaxed slabs, with the film still strained.", "shortest_distance_across_A": "The shortest distance between an atom of the substrate and one of the film.", "interface_dipole_eV": "How far joining raises the film's levels against the substrate's, from where a common vacuum level puts them."}, "search": ["the learned potential PET-MAD, with D3's dispersion, relaxed 48 placings of 3 pairs of endings, and has a work of separation of 1.62 J/m² for this one, against its own bare slabs", "BiAlO₃ ends, before relaxing and in one cell of its face, in O₂, Bi₂Al₂O at 1.4 Å, O at 1.7 Å, O₄ at 2.8 Å (the cut goes through a plane of O₄, and leaves it partly filled, with O₂)", "CuAlSe₂ ends, before relaxing and in one cell of its face, in CuAlSe₂, CuAlSe₂ at 2.0 Å"], "other_endings": ["with BiAlO₃ ending in O₂, Bi₂Al₂O at 1.4 Å, O at 1.6 Å, O₄ at 2.7 Å (the cut goes through a plane of O₄, and leaves it partly filled, with O₂), the search's own cells rank 0.06 J/m² behind in the same DFT, and that pair was taken no further", "with BiAlO₃ ending in O₂, Bi₂Al₂O at 1.2 Å, O at 1.5 Å, O₄ at 2.6 Å (the cut goes through a plane of O₄, and leaves it partly filled, with O₂), the search's own cells rank 0.15 J/m² behind in the same DFT, and that pair was taken no further"], "bonding": "shortest distance across 1.80 Å (Al–O, the film's atom first); contacts within 1.17 times their covalent radii and 0.7 Å of both atoms' shortest: Al–O 7.3 per nm² at 1.80–1.98 Å, Se–Bi 6.1 per nm² at 2.72–3.00 Å, Cu–Bi 2.4 per nm² at 2.95–2.98 Å", "structure": {"cell_A": [[0.073, 7.593, 0.0], [-10.776, 0.0, 0.0], [0.0, 0.0, 56.0]], "symbols": "O O O Bi Bi Al Al O O O O O O Bi Bi Al Al O O O O O O Bi Bi Al Al O O O O O O Bi Bi Al Al O O O O O O Bi Bi Al Al O O O O O O Bi Bi Al Al O O O O O O Bi Bi Al Al O O O O O O Bi Bi Al Al O O O O O O Bi Bi Al Al O O O O O O Bi Bi Al Al O O O O O O Bi Bi Al Al O O O O O O Bi Bi Al Al O O O O O O Bi Bi Al Al O O O O O O Bi Bi Al Al O O O Se Cu Al Se Se Cu Al Se Se Cu Al Se Se Cu Al Se Se Cu Al Se Se Cu Al Se Se Cu Al Se Se Cu Al Se Se Cu Al Se Se Cu Al Se Se Cu Al Se Se Cu Al Se Se Cu Al Se Se Cu Al Se Se Cu Al Se Se Cu Al Se Se Cu Al Se Se Cu Al Se Se Cu Al Se Se Cu Al Se Se Cu Al Se Se Cu Al Se Se Cu Al Se Se Cu Al Se", "substrate_atoms": 140, "positions_from_the_learned_potential_A": [[-3.87, 5.85, 7.03], [-3.3, 2.39, 6.85], [-2.07, 0.11, 7.71], [-5.22, 0.0, 8.09], [-4.5, 3.89, 7.64], [-2.49, 6.04, 8.29], [-2.37, 1.84, 8.24], [-2.56, 4.23, 8.55], [-0.86, 1.93, 9.23], [-3.69, 6.45, 9.56], [-0.87, 6.17, 9.35], [-3.57, 1.91, 9.61], [-4.83, 4.07, 10.55], [-2.62, 3.93, 10.85], [-2.71, 0.22, 10.99], [-5.13, 2.15, 10.72], [-5.05, 5.93, 10.81], [-4.99, 0.29, 11.16], [-3.47, 5.86, 12.04], [-0.99, 2.4, 12.1], [-3.66, 2.33, 12.2], [-0.77, 5.86, 12.32], [-2.24, 0.26, 13.3], [-5.33, 0.04, 13.51], [-5.29, 3.84, 13.51], [-2.33, 5.91, 13.51], [-2.36, 2.12, 13.51], [-2.2, 4.06, 13.73], [-0.81, 2.07, 14.7], [-3.68, 6.17, 14.79], [-0.98, 6.17, 14.91], [-3.5, 2.07, 15.0], [-4.89, 4.06, 15.97], [-2.59, 3.84, 16.19], [-2.63, 0.04, 16.19], [-5.06, 2.12, 16.19], [-5.02, 5.91, 16.19], [-4.93, 0.26, 16.4], [-3.46, 5.86, 17.38], [-1.02, 2.37, 17.46], [-3.71, 2.37, 17.59], [-0.77, 5.86, 17.68], [-2.24, 0.26, 18.65], [-5.33, 0.04, 18.86], [-5.29, 3.84, 18.86], [-2.33, 5.91, 18.86], [-2.36, 2.12, 18.86], [-2.2, 4.06, 19.08], [-0.86, 2.09, 20.12], [-3.67, 6.21, 20.13], [-0.99, 6.15, 20.33], [-3.54, 2.04, 20.32], [-4.84, 4.08, 21.29], [-2.61, 3.88, 21.44], [-2.64, 0.11, 21.43], [-5.07, 2.11, 21.62], [-5.01, 5.93, 21.62], [-4.89, 0.25, 21.86], [-3.33, 5.84, 22.63], [-0.92, 2.08, 22.99], [-3.67, 2.45, 22.89], [-0.6, 5.97, 23.23], [-2.33, 0.26, 24.3], [-4.98, 7.44, 24.53], [-5.18, 3.7, 24.51], [-2.25, 5.9, 24.06], [-2.38, 2.17, 24.1], [-1.77, 4.06, 24.42], [-3.51, 5.55, 25.34], [-3.4, 2.61, 25.53], [-9.26, 5.85, 7.03], [-8.69, 2.39, 6.85], [-7.46, 0.11, 7.71], [-10.6, 0.0, 8.09], [-9.89, 3.89, 7.64], [-7.88, 6.04, 8.29], [-7.76, 1.84, 8.24], [-7.94, 4.23, 8.55], [-6.25, 1.93, 9.23], [-9.08, 6.45, 9.56], [-6.26, 6.17, 9.35], [-8.95, 1.91, 9.61], [-10.22, 4.07, 10.55], [-8.01, 3.93, 10.85], [-8.09, 0.22, 10.99], [-10.52, 2.15, 10.72], [-10.44, 5.93, 10.81], [-10.37, 0.29, 11.16], [-8.86, 5.86, 12.04], [-6.38, 2.4, 12.1], [-9.05, 2.33, 12.2], [-6.16, 5.86, 12.32], [-7.62, 0.26, 13.3], [-10.71, 0.04, 13.51], [-10.68, 3.84, 13.51], [-7.72, 5.91, 13.51], [-7.75, 2.12, 13.51], [-7.59, 4.06, 13.73], [-6.19, 2.07, 14.7], [-9.06, 6.17, 14.79], [-6.37, 6.17, 14.91], [-8.89, 2.07, 15.0], [-10.28, 4.06, 15.97], [-7.98, 3.84, 16.19], [-8.02, 0.04, 16.19], [-10.45, 2.12, 16.19], [-10.41, 5.91, 16.19], [-10.32, 0.26, 16.4], [-8.85, 5.86, 17.38], [-6.41, 2.37, 17.46], [-9.1, 2.37, 17.59], [-6.16, 5.86, 17.68], [-7.62, 0.26, 18.65], [-10.71, 0.04, 18.86], [-10.68, 3.84, 18.86], [-7.72, 5.91, 18.86], [-7.75, 2.12, 18.86], [-7.59, 4.06, 19.08], [-6.24, 2.07, 20.15], [-9.06, 6.2, 20.11], [-6.37, 6.17, 20.33], [-8.95, 2.05, 20.27], [-10.26, 4.06, 21.37], [-8.0, 3.84, 21.47], [-8.03, 0.13, 21.39], [-10.46, 2.14, 21.59], [-10.39, 5.92, 21.61], [-10.27, 0.24, 21.77], [-8.73, 5.87, 22.6], [-6.31, 2.35, 23.0], [-8.99, 2.24, 22.77], [-5.99, 5.77, 23.23], [-7.26, 0.18, 24.26], [-10.65, 0.37, 24.18], [-10.32, 4.31, 24.9], [-7.67, 5.84, 24.03], [-7.8, 2.18, 24.08], [-7.7, 4.03, 24.47], [-8.88, 6.34, 25.31], [-8.94, 1.65, 25.38], [-3.29, 4.12, 49.15], [-4.26, 5.87, 48.01], [-4.2, 2.34, 48.08], [-8.59, 4.09, 48.7], [-0.66, 5.85, 46.67], [-2.39, 4.03, 46.94], [-7.38, 4.02, 46.68], [-0.74, 2.22, 46.59], [-8.7, 4.06, 44.66], [-4.78, 2.17, 44.67], [-4.72, 6.0, 44.66], [-3.34, 4.07, 44.67], [-0.65, 2.16, 42.66], [-7.45, 4.07, 42.64], [-2.04, 4.07, 42.64], [-0.62, 5.96, 42.63], [-3.33, 4.06, 40.64], [-4.74, 5.97, 40.63], [-4.75, 2.17, 40.63], [-8.72, 4.05, 40.61], [-0.62, 5.95, 38.62], [-2.07, 4.07, 38.61], [-7.42, 4.07, 38.6], [-0.65, 2.16, 38.6], [-8.72, 4.06, 36.6], [-4.78, 2.17, 36.59], [-4.71, 5.97, 36.59], [-3.33, 4.05, 36.58], [-0.65, 2.16, 34.58], [-7.45, 4.07, 34.57], [-2.04, 4.07, 34.57], [-0.62, 5.96, 34.56], [-3.33, 4.06, 32.56], [-4.74, 5.97, 32.55], [-4.75, 2.17, 32.55], [-8.72, 4.05, 32.54], [-0.69, 5.93, 30.62], [-2.16, 4.06, 30.44], [-7.39, 4.09, 30.54], [-0.68, 2.2, 30.57], [-8.67, 4.05, 28.54], [-4.87, 2.16, 28.54], [-4.69, 6.01, 28.58], [-3.48, 4.05, 28.49], [-0.75, 2.4, 26.77], [-1.74, 0.31, 26.56], [-2.62, 4.14, 26.15], [-0.81, 5.77, 26.8], [-8.71, 0.32, 49.15], [-9.68, 2.08, 48.01], [-9.55, 6.13, 48.08], [-3.24, 0.29, 48.7], [-6.08, 2.05, 46.67], [-7.81, 0.23, 46.94], [-2.03, 0.22, 46.68], [-6.09, 6.02, 46.59], [-3.34, 0.27, 44.66], [-10.13, 5.97, 44.67], [-10.14, 2.2, 44.66], [-8.76, 0.28, 44.67], [-6.0, 5.95, 42.66], [-2.1, 0.28, 42.64], [-7.46, 0.27, 42.64], [-6.04, 2.16, 42.63], [-8.75, 0.26, 40.64], [-10.17, 2.17, 40.63], [-10.1, 5.97, 40.63], [-3.37, 0.26, 40.61], [-6.04, 2.16, 38.62], [-7.49, 0.28, 38.61], [-2.07, 0.27, 38.6], [-6.01, 5.96, 38.6], [-3.37, 0.26, 36.6], [-10.13, 5.97, 36.59], [-10.14, 2.17, 36.59], [-8.75, 0.26, 36.58], [-6.0, 5.95, 34.58], [-2.1, 0.28, 34.57], [-7.46, 0.27, 34.57], [-6.04, 2.16, 34.56], [-8.75, 0.26, 32.56], [-10.17, 2.17, 32.55], [-10.1, 5.97, 32.55], [-3.37, 0.26, 32.54], [-6.08, 2.13, 30.59], [-7.58, 0.28, 30.44], [-2.07, 0.3, 30.51], [-6.03, 6.02, 30.57], [-3.32, 0.31, 28.47], [-10.14, 5.93, 28.67], [-10.09, 2.14, 28.61], [-8.83, 0.21, 28.44], [-6.2, 6.09, 26.74], [-7.08, 3.92, 26.74], [-8.11, 0.21, 26.03], [-6.14, 1.8, 26.58]], "relaxed_positions_A": [[-3.87, 5.85, 7.03], [-3.3, 2.39, 6.85], [-2.07, 0.11, 7.71], [-5.22, 0.0, 8.09], [-4.5, 3.89, 7.64], [-2.49, 6.04, 8.29], [-2.37, 1.84, 8.24], [-2.56, 4.23, 8.55], [-0.86, 1.93, 9.23], [-3.69, 6.45, 9.56], [-0.87, 6.17, 9.35], [-3.57, 1.91, 9.61], [-4.83, 4.07, 10.55], [-2.62, 3.93, 10.85], [-2.71, 0.22, 10.99], [-5.13, 2.15, 10.72], [-5.05, 5.93, 10.81], [-4.99, 0.29, 11.16], [-3.47, 5.86, 12.04], [-0.99, 2.4, 12.1], [-3.66, 2.33, 12.2], [-0.77, 5.86, 12.32], [-2.24, 0.26, 13.3], [-5.33, 0.04, 13.51], [-5.29, 3.84, 13.51], [-2.33, 5.91, 13.51], [-2.36, 2.12, 13.51], [-2.2, 4.06, 13.73], [-0.81, 2.07, 14.7], [-3.68, 6.17, 14.79], [-0.98, 6.17, 14.91], [-3.5, 2.07, 15.0], [-4.89, 4.06, 15.97], [-2.59, 3.84, 16.19], [-2.63, 0.04, 16.19], [-5.06, 2.12, 16.19], [-5.02, 5.91, 16.19], [-4.93, 0.26, 16.4], [-3.46, 5.86, 17.38], [-1.02, 2.37, 17.46], [-3.71, 2.37, 17.59], [-0.77, 5.86, 17.68], [-2.24, 0.26, 18.65], [-5.33, 0.04, 18.86], [-5.29, 3.84, 18.86], [-2.33, 5.91, 18.86], [-2.36, 2.12, 18.86], [-2.2, 4.06, 19.08], [-0.86, 2.09, 20.1], [-3.68, 6.22, 20.1], [-1.0, 6.15, 20.3], [-3.54, 2.04, 20.31], [-4.86, 4.08, 21.26], [-2.63, 3.88, 21.45], [-2.68, 0.11, 21.45], [-5.09, 2.11, 21.62], [-5.04, 5.93, 21.62], [-4.89, 0.25, 21.82], [-3.36, 5.82, 22.61], [-0.95, 2.07, 23.0], [-3.68, 2.45, 22.86], [-0.64, 5.98, 23.21], [-2.42, 0.25, 24.26], [-4.99, 7.44, 24.6], [-5.25, 3.72, 24.52], [-2.3, 5.9, 24.05], [-2.43, 2.16, 24.09], [-1.81, 4.07, 24.4], [-3.56, 5.54, 25.32], [-3.45, 2.63, 25.51], [-9.26, 5.85, 7.03], [-8.69, 2.39, 6.85], [-7.46, 0.11, 7.71], [-10.6, 0.0, 8.09], [-9.89, 3.89, 7.64], [-7.88, 6.04, 8.29], [-7.76, 1.84, 8.24], [-7.94, 4.23, 8.55], [-6.25, 1.93, 9.23], [-9.08, 6.45, 9.56], [-6.26, 6.17, 9.35], [-8.95, 1.91, 9.61], [-10.22, 4.07, 10.55], [-8.01, 3.93, 10.85], [-8.09, 0.22, 10.99], [-10.52, 2.15, 10.72], [-10.44, 5.93, 10.81], [-10.37, 0.29, 11.16], [-8.86, 5.86, 12.04], [-6.38, 2.4, 12.1], [-9.05, 2.33, 12.2], [-6.16, 5.86, 12.32], [-7.62, 0.26, 13.3], [-10.71, 0.04, 13.51], [-10.68, 3.84, 13.51], [-7.72, 5.91, 13.51], [-7.75, 2.12, 13.51], [-7.59, 4.06, 13.73], [-6.19, 2.07, 14.7], [-9.06, 6.17, 14.79], [-6.37, 6.17, 14.91], [-8.89, 2.07, 15.0], [-10.28, 4.06, 15.97], [-7.98, 3.84, 16.19], [-8.02, 0.04, 16.19], [-10.45, 2.12, 16.19], [-10.41, 5.91, 16.19], [-10.32, 0.26, 16.4], [-8.85, 5.86, 17.38], [-6.41, 2.37, 17.46], [-9.1, 2.37, 17.59], [-6.16, 5.86, 17.68], [-7.62, 0.26, 18.65], [-10.71, 0.04, 18.86], [-10.68, 3.84, 18.86], [-7.72, 5.91, 18.86], [-7.75, 2.12, 18.86], [-7.59, 4.06, 19.08], [-6.24, 2.07, 20.12], [-9.08, 6.19, 20.08], [-6.37, 6.18, 20.3], [-8.95, 2.07, 20.25], [-10.29, 4.06, 21.37], [-8.03, 3.83, 21.49], [-8.08, 0.14, 21.41], [-10.5, 2.12, 21.62], [-10.42, 5.94, 21.61], [-10.29, 0.24, 21.7], [-8.76, 5.88, 22.59], [-6.34, 2.36, 22.97], [-9.0, 2.22, 22.75], [-6.03, 5.78, 23.21], [-7.28, 0.2, 24.25], [-10.7, 0.34, 24.35], [-10.38, 4.28, 24.85], [-7.71, 5.87, 24.02], [-7.82, 2.15, 24.08], [-7.75, 4.03, 24.44], [-8.94, 6.38, 25.28], [-8.99, 1.64, 25.36], [-3.35, 4.13, 49.19], [-4.32, 5.88, 48.06], [-4.27, 2.35, 48.12], [-8.66, 4.1, 48.74], [-0.72, 5.86, 46.71], [-2.45, 4.04, 46.99], [-7.44, 4.03, 46.72], [-0.8, 2.23, 46.64], [-8.76, 4.07, 44.71], [-4.84, 2.18, 44.71], [-4.78, 6.0, 44.7], [-3.4, 4.08, 44.72], [-0.72, 2.17, 42.7], [-7.52, 4.08, 42.69], [-2.1, 4.08, 42.69], [-0.68, 5.97, 42.68], [-3.39, 4.07, 40.68], [-4.81, 5.98, 40.67], [-4.81, 2.18, 40.67], [-8.78, 4.06, 40.66], [-0.68, 5.96, 38.67], [-2.13, 4.08, 38.65], [-7.49, 4.08, 38.65], [-0.72, 2.17, 38.64], [-8.78, 4.07, 36.65], [-4.84, 2.18, 36.63], [-4.78, 5.98, 36.64], [-3.39, 4.06, 36.62], [-0.72, 2.17, 34.63], [-7.52, 4.08, 34.61], [-2.1, 4.08, 34.61], [-0.68, 5.97, 34.6], [-3.39, 4.07, 32.61], [-4.81, 5.98, 32.6], [-4.81, 2.18, 32.6], [-8.78, 4.06, 32.58], [-0.74, 5.93, 30.64], [-2.23, 4.07, 30.49], [-7.45, 4.1, 30.6], [-0.74, 2.22, 30.6], [-8.74, 4.07, 28.58], [-4.92, 2.17, 28.57], [-4.73, 6.01, 28.63], [-3.5, 4.05, 28.48], [-0.79, 2.42, 26.77], [-1.76, 0.31, 26.65], [-2.67, 4.14, 26.14], [-0.82, 5.77, 26.77], [-8.77, 0.33, 49.19], [-9.75, 2.09, 48.06], [-9.62, 6.14, 48.12], [-3.3, 0.3, 48.74], [-6.14, 2.06, 46.71], [-7.88, 0.24, 46.99], [-2.09, 0.23, 46.72], [-6.15, 6.03, 46.64], [-3.41, 0.28, 44.71], [-10.19, 5.97, 44.71], [-10.21, 2.21, 44.7], [-8.82, 0.29, 44.72], [-6.07, 5.96, 42.7], [-2.17, 0.28, 42.69], [-7.52, 0.28, 42.69], [-6.11, 2.17, 42.68], [-8.82, 0.27, 40.68], [-10.23, 2.18, 40.67], [-10.16, 5.98, 40.67], [-3.43, 0.27, 40.66], [-6.1, 2.17, 38.67], [-7.55, 0.28, 38.65], [-2.14, 0.28, 38.65], [-6.07, 5.97, 38.64], [-3.43, 0.27, 36.65], [-10.19, 5.98, 36.63], [-10.2, 2.18, 36.64], [-8.82, 0.27, 36.62], [-6.07, 5.96, 34.63], [-2.17, 0.28, 34.61], [-7.52, 0.28, 34.61], [-6.11, 2.17, 34.6], [-8.82, 0.27, 32.61], [-10.23, 2.18, 32.6], [-10.16, 5.98, 32.6], [-3.43, 0.27, 32.58], [-6.14, 2.14, 30.61], [-7.65, 0.29, 30.49], [-2.13, 0.3, 30.57], [-6.08, 6.03, 30.6], [-3.37, 0.32, 28.5], [-10.2, 5.95, 28.69], [-10.14, 2.13, 28.66], [-8.86, 0.21, 28.45], [-6.25, 6.07, 26.74], [-7.15, 3.91, 26.82], [-8.12, 0.22, 26.04], [-6.17, 1.81, 26.58]], "largest_force_eV_per_A": 0.07}, "notes_on_the_results": {"warnings": ["BiAlO₃'s bare levels, and so the dipole, are those of its partly filled plane, and may be far from a real surface's. So may the line-up, where the crystals hardly bond.", "Alone, the slab of BiAlO₃ has rearranged, moving an atom of O by 2.7 Å. Its bare levels are that slab's, and the work is measured against it.", "The method joins the film to the table's slab again only where under 0.5 J/m² of work is left, so this joined cell is the search's own, and may not be the lowest. A lower one would have a higher work, and could have another line-up and dipole.", "The comparison with measurements had each search's own bare slabs and joined cell, so it doesn't test a work that is found this way.", "The comparison with measurements had no search of the whole zone, and took every spin–orbit shift from r²SCAN, so it doesn't test how the edges of BiAlO₃ are found here."], "why_null": "Values of work_of_separation_J_per_m2 that aren't known to be sound are left out."}, "run_times": ["structure search with the learned potential PET-MAD and D3 (236 atoms): 1,645 s on 16 vCPUs (AMD EPYC).", "r²SCAN+rVV10 potentials and edges of a bulk crystal in our DFT code, 2 runs (8 to 10 atoms): 5 to 7 s each on 16 vCPUs (AMD EPYC).", "HSE06 band edges of a bulk crystal in our DFT code, 2 runs (8 to 10 atoms): 10 s each on 16 vCPUs (AMD EPYC).", "r²SCAN+rVV10 relaxation of a slab in our DFT code, 7 runs (96 to 236 atoms): 126 to 2,708 s each on 16 vCPUs (AMD EPYC, Intel Xeon).", "r²SCAN+rVV10 single point of a slab in our DFT code, 7 runs (96 to 236 atoms): 86 to 794 s each on 16 vCPUs (AMD EPYC, Intel Xeon).", "r²SCAN+rVV10 single point of the table's slab in our DFT code (140 atoms): 105 s on 16 vCPUs (Intel Xeon).", "HSE06 band edges of BiAlO₃, at listed points and over the zone, in our DFT code (10 atoms): 27 s on 16 vCPUs (AMD EPYC).", "HSE06 band edges of BiAlO₃ over the zone, without and with spin–orbit coupling, each started from r²SCAN, in our DFT code (10 atoms): 549 s on 16 vCPUs (Intel Xeon).", "HSE06 band edges of CuAlSe₂, at listed points and over the zone, in our DFT code (8 atoms): 14 s on 16 vCPUs (AMD EPYC)."]}